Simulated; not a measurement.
{"property": "ideal strength in uniaxial strain", "host": "NbAl3", "host_structure": "D0₂₂", "load": "uniaxial strain normal to (1 0 0)", "series": ["Ideal strengths of D0₂₂ NbAl3", "The ideal strength of D0₂₂ crystals in uniaxial strain normal to (1 0 0)"], "definition": "The crystal is stretched along z, the normal to (1 0 0), with that plane's lattice held, as in a film on a rigid substrate. Its atoms relax, and its planes may slide. The x axis is along [0 1 0]. The ideal strength is the first peak of the true stress against the engineering strain, along a path that keeps the cell's periodicity and the symmetry that the load leaves. It is an upper bound for a crystal with no defects, and real ones usually fail far below it.", "method": "r²SCAN, PBEsol and RPBE each relaxed the crystal and followed its own path, in VASP 6.6.1 (a patched build), in a cell of 4 atoms with 3,087 k-points and Methfessel–Paxton smearing of 0.2 eV. All values are from plane waves to 600 eV and the PAW datasets Nb_sv_GW and Al. Stresses were corrected for the basis's Pulay stress. An optimiser of ours relaxed whatever the load's symmetry leaves free, until what was left should change the stress by about 1% or 0.02 GPa, though a point, even the peak, can be some 6% high where the crystal is about to give way. The highest point was then nudged, within that symmetry, and relaxed again more tightly. A fall of under 2% or 0.12 GPa isn't counted as a peak. The peak is the highest calculated point, so its strain can be off by half a step, and its stress can be about 2% low. The runs had no spin, and at the highest stress a start from parallel moments found no lower state. r²SCAN's path was tested near its highest stress, and further back if it was unstable there. The test took the phonons by finite displacements (Phonopy), at the 8 wavevectors of a supercell of 32 atoms with 128 k-points, and long waves in every direction from the elastic constants under that stress. It misses instabilities at other wavevectors, and any that has healed by that strain. Wavevectors are in the conventional cell's reciprocal vectors. There is no spin–orbit coupling, zero-point motion or temperature.", "known_errors": "Values of this sort haven't been checked against measurements. In a sample of cases, a finer k-mesh with less smearing moved most peaks by under 1%, but several metals' by up to 7%. Where a curve pauses, the mesh can also decide whether that pause counts as the first peak, and so change the value severalfold. Single points in a second code, our DFT code, on the same structures gave most peak stresses within 2%, and all over 1 GPa within 6%. A metal's first slope is less certain than its peak. ", "peak_stress_GPa": {"r2SCAN": 32.1, "PBEsol": 29.5, "RPBE": 27.0}, "agreement": "The methods span 5.1 GPa, or 17% of their mean size.", "strain_at_the_peak_percent": {"r2SCAN": 24.0, "PBEsol": 24.0, "RPBE": 24.0}, "how_the_path_ends": {"r2SCAN, PBEsol and RPBE": "The stress passes through a smooth peak."}, "earlier_instability": "In r²SCAN the path becomes unstable at about 17.9% strain and 29.9 GPa, which is 93% of its highest stress, by a soft phonon at q = (0, 0, 1). Beyond that the crystal would leave this path. It may fail there, or turn into a less symmetric form that carries more, which wasn't followed.", "peak_stress_over_modulus_under_this_load_r2SCAN": 0.121, "unstrained_crystal": {"space_group": "I4/mmm (139)", "conventional_cell_to_which_the_indices_refer": {"r2SCAN": {"a_ang": 3.832, "c_ang": 8.572}, "PBEsol": {"a_ang": 3.825, "c_ang": 8.571}, "RPBE": {"a_ang": 3.874, "c_ang": 8.68}}, "modulus_under_this_load_from_the_elastic_constants_r2SCAN_GPa": 266, "the_same_from_a_parabola_through_the_path's_first_three_points_r2SCAN_GPa": 266, "structure_r2SCAN": {"cell_ang": [[1.916, 4.286, -1.916], [-1.916, 4.286, 1.916], [1.916, -4.286, 1.916]], "atoms_ang": ["Nb 0.000 0.000 0.000", "Al 0.000 4.286 0.000", "Al 1.916 2.143 0.000", "Al 0.000 2.143 1.916"]}}, "path_r2SCAN": {"columns": ["strain_percent", "stress_GPa", "energy_meV_per_atom", "volume_change_percent", "the_Al–Al_bond_that_stretches_most_ang"], "rows": ["0.0 | 0.01 | 0.0 | 0.0 | 2.71", "1.2 | 3.13 | 1.9 | 1.2 | 2.726", "3.0 | 7.49 | 11.3 | 3.0 | 2.751", "6.0 | 13.9 | 43.2 | 6.0 | 2.792", "9.0 | 19.4 | 92.6 | 9.0 | 2.834", "12.0 | 23.9 | 156.7 | 12.0 | 2.877", "15.0 | 27.4 | 232.6 | 15.0 | 2.921", "18.0 | 30.0 | 317.5 | 18.0 | 2.965", "21.0 | 31.6 | 408.5 | 21.0 | 3.009", "24.0 | 32.1 | 502.8 | 24.0 | 3.054", "27.0 | 31.7 | 597.1 | 27.0 | 3.099", "30.0 | 30.8 | 689.3 | 30.0 | 3.144"]}, "tests_of_stability_r2SCAN": {"columns": ["strain_percent", "lowest_phonon", "stiffness_of_the_softest_long_wave_GPa"], "rows": ["12.0 | 2.72 THz at q = (0, 0, 1) | 47.3", "18.0 | 0.39i THz at q = (0, 0, 1) | 10.1", "21.0 | 2.11i THz at q = (0, 0, 1) | -7.4"]}, "path_PBEsol_strain_percent_and_stress_GPa": "0.0 0.0; 1.2 3.01; 3.0 7.21; 6.0 13.4; 9.0 18.6; 12.0 22.8; 15.0 26.1; 18.0 28.2; 21.0 29.2; 24.0 29.5; 27.0 29.2; 30.0 28.6", "path_RPBE_strain_percent_and_stress_GPa": "0.0 0.0; 1.2 2.78; 3.0 6.67; 6.0 12.4; 9.0 17.2; 12.0 21.0; 15.0 24.0; 18.0 25.9; 21.0 26.8; 24.0 27.0; 27.0 26.6; 30.0 25.9", "at_the_highest_stress_r2SCAN": {"space_group": "Immm (71)", "stresses_xx_yy_zz_yz_xz_xy_GPa_tension_positive": [12.3, 4.6, 32.1, 0.0, 0.0, 0.0], "bonds_in_the_cell_with_their_lengths_unstrained_and_here_ang": ["4 Nb–Al: 2.71 to 3.05", "4 Al–Al: 2.71 to 3.05", "4 Nb–Al: 2.87 to 3.23", "4 Al–Al: 2.87 to 3.17", "4 Al–Al: 2.87 to 2.91", "4 Nb–Al: 2.87 to 2.84"], "structure": {"cell_ang": [[1.916, 4.286, -2.376], [-1.916, 4.286, 2.376], [1.916, -4.286, 2.376]], "atoms_ang": ["Nb 0.000 0.000 0.000", "Al 0.000 4.286 0.000", "Al 1.916 2.098 0.000", "Al 0.000 2.188 2.376"]}}, "run_times": ["r²SCAN relaxation of the crystal, in VASP (4 atoms): 722 s on 16 vCPUs (Intel Xeon).", "r²SCAN relaxations along the path, in VASP, 2 runs (4 atoms): 510 to 1,257 s each on 16 vCPUs (AMD EPYC, Intel Xeon).", "r²SCAN single point at the peak, and a trial of moments, in VASP (4 atoms): 835 s on 16 vCPUs (Intel Xeon).", "r²SCAN phonons and stiffness of the unstrained crystal, in VASP (32 atoms): 5,126 s on 32 vCPUs (AMD EPYC).", "r²SCAN phonons and stiffness of the strained crystal, in VASP, 3 runs (32 atoms): 3,820 to 9,115 s each on 32 vCPUs (AMD EPYC).", "PBEsol relaxation of the crystal, in VASP (4 atoms): 96 s on 16 vCPUs (AMD EPYC).", "PBEsol relaxations along the path, in VASP (4 atoms): 477 s on 16 vCPUs (Intel Xeon).", "RPBE relaxation of the crystal, in VASP (4 atoms): 73 s on 16 vCPUs (AMD EPYC).", "RPBE relaxations along the path, in VASP (4 atoms): 728 s on 16 vCPUs (AMD EPYC)."]}